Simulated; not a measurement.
{"series": "Diffusion of Ge in place of Co, with one Co vacancy, along grain boundaries of CoAl (CsCl type)", "what_changes": "the boundary", "about": "These values are gathered from the members' own records, and the series may have further members that aren't given here. A pair of members is compared in the methods that have both. The methods disagree on it if two put it in opposite orders, each by more than any stated margin, and it's otherwise too close to tell if one is within that margin. Signs are counted likewise. A percentage is null where the mean size is within the margin. Agreement between methods doesn't show that they're right.", "quantities": [{"quantity": "migration barrier in the easiest direction, in eV", "methods_and_checks": ["Each migration barrier counts from the lowest state in its own cell, so a boundary that binds the mover can have a higher one than the crystal and still carry more. A migration barrier leaves out the cost of forming the defect. Antisites weren't sought beside a guest, while one of the host's own defects stands for any small group that was found with that atom less or more. Too few measurements could be compared to pass or fail our migration barriers in conducting compounds. The mean error of r²SCAN was 1.56 eV for 3 loosely measured activation energies of guests in films of TiN (205% of their size, with all of ours too high). Such measurements disagree widely, and a film may have open gaps between its grains."], "members": [{"member": "Σ3 (112)[1-10] symmetric tilt boundary"}, {"member": "Σ5 (310)[001] symmetric tilt boundary"}]}, {"quantity": "segregation energy of the lowest state, in eV (negative where it's bound)"}, {"quantity": "migration barrier in the easiest direction less the perfect crystal's, in eV", "methods_and_checks": ["Each migration barrier counts from the lowest state in its own cell, so a boundary that binds the mover can have a higher one than the crystal and still carry more. A migration barrier leaves out the cost of forming the defect. Antisites weren't sought beside a guest, while one of the host's own defects stands for any small group that was found with that atom less or more. Too few measurements could be compared to pass or fail our migration barriers in conducting compounds. The mean error of r²SCAN was 1.56 eV for 3 loosely measured activation energies of guests in films of TiN (205% of their size, with all of ours too high). Such measurements disagree widely, and a film may have open gaps between its grains."], "members": [{"member": "Σ3 (112)[1-10] symmetric tilt boundary"}, {"member": "Σ5 (310)[001] symmetric tilt boundary"}]}, {"quantity": "activation energy of that mover's dilute flux in the easiest direction less the perfect crystal's, in eV (with the segregation energy counted)", "methods_and_checks": ["Each migration barrier counts from the lowest state in its own cell, so a boundary that binds the mover can have a higher one than the crystal and still carry more. A migration barrier leaves out the cost of forming the defect. Antisites weren't sought beside a guest, while one of the host's own defects stands for any small group that was found with that atom less or more. Too few measurements could be compared to pass or fail our migration barriers in conducting compounds. The mean error of r²SCAN was 1.56 eV for 3 loosely measured activation energies of guests in films of TiN (205% of their size, with all of ours too high). Such measurements disagree widely, and a film may have open gaps between its grains. "], "members": [{"member": "Σ3 (112)[1-10] symmetric tilt boundary"}, {"member": "Σ5 (310)[001] symmetric tilt boundary"}]}]}